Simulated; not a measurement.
{"material": "Pnma Cr₃C₂(001) on P2₁/c La₂Si₂O₇(001)", "family": "metals on semiconductors and insulators", "design": {"substrate": "La2Si2O7", "film": "Cr3C2", "fit": 1}, "method": "One abrupt interface between two stoichiometric slabs in vacuum, at 0 K, with the film strained to the substrate. Indices are on the axes of each space group's standard setting. Each crystal was relaxed beforehand in r²SCAN+rVV10 in VASP. The learned potential PET-MAD ranked its faces and endings, and with D3 chose the arrangement, and but for magnetic metals and some other magnets set the film's thinning and inner displacements and each slab's far face, which DFT holds as they are. r²SCAN+rVV10 in our DFT code (PAW, 480 eV, dipole correction) relaxed up to 6 Å on each side of the interface, and the same atoms of each slab alone, for up to three pairs of endings. The values are those of the pair with the highest work of separation less the cost of its two cuts, which is the potential's less what the bare slabs gain in DFT. Band edges are those of the unstrained bulk crystals in HSE06, plus any spin–orbit shift from r²SCAN in VASP, lined up by the atoms' potentials in each slab's middle, and followed to the interface along any field there.", "check_against_measurements": {"summary": "The barriers were compared with published measurements on 249 pairs, whatever face was measured and with a pair's two barriers related by its measured gap, and were 0.45 eV off for electrons and 0.53 for holes (root mean square), with the largest misses on wide gaps. Their differences between two substrates under one metal beat predicting none, though for electrons only narrowly without the gaps of over 5 eV, but those between two metals on one substrate didn't: they were 0.44 eV off against 0.38, though 70% of those measured at 0.2 eV or more had the right sign. The works were compared with those of 62 pairs, mostly from liquid drops on ceramics or glass and then raised by 28% (the median by which the solid metals' calculated surface energies exceed their liquids' measured surface tensions), and were 0.76 J/m² too high on average, most of all on nitrides, SiC and diamond, and their differences were worse than predicting none (1.04 against 0.54 J/m²). The dipole is unchecked. Where two metals' barriers were calculated to differ by 0.65 eV or more, the measured difference was typically a third of that, so a ranking of metals is the calculation's, and may not hold in real contacts. The 25 electron barriers that were calculated at 0.6 eV or less, with 1.5 eV or more for holes, were 0.5 eV too low on average. About a fifth of the library was added after this comparison: most of its magnets, ordered alloys and semimetals, every crystal of over 24 atoms, and those with Pr, Nd or a noble gas. Eleven electron barriers with those metals, seven of them Cr's, were then 0.77 eV off, or 0.43 without Cr on BN, which was 2.2 eV too low. Three more were stopped unfinished.", "properties": {"electron barrier": {"bar": "missed, with an error in a change of substrate of 0.63 eV, against a bar of 0.40 and 1.31 for predicting no change", "least_change_taken_as_resolved": "0.65 eV"}, "hole barrier": {"bar": "missed, with an error in a change of substrate of 0.80 eV, against a bar of 0.40 and 1.71 for predicting no change", "least_change_taken_as_resolved": "0.8 eV"}}, "failed": {"a barrier's change between two metals on one substrate": "an error of 0.44 eV, against a bar of 0.40 and 0.38 for predicting no change", "work of separation": "an error in a change of 1.04 J/m², against a bar of 0.45 and 0.54 for predicting no change"}}, "known_limit": "Against measurements of liquid metals on crystals with a gap, this method's works of separation did worse than predicting no change. They are those of ideal, clean faces, and can be many times the measured ones, above all on diamond, SiC and nitrides.", "warnings": ["Cr₃C₂ is taken to have no magnetic order, and so has no spin here, whether or not r²SCAN would give it a moment.", "Only those faces of La₂Si₂O₇ that have small cells were tried, so it may have one of lower energy.", "Nothing tests how far the two crystals would react in time, or whether this interface could be grown. Other faces, endings or oxygen contents can give very different values."], "substrate": {"formula": "La2Si2O7", "space_group": "P2_1/c", "lattice_lengths_A": [5.424, 8.746, 14.177], "face": "(001)", "cells_in_the_ending": 1, "outer_planes_before_relaxing": "LaO₂, SiO at 0.9 Å, LaO₂ at 2.1 Å, O₂ at 2.4 Å", "on_the_relaxed_bare_face": "each element's outermost atom lies at a depth of 0.0 Å for O, 1.0 Å for La and 1.1 Å for Si", "hse06_gap_eV": 6.95, "r2scan_rvv10_gap_without_spin_orbit_coupling_eV": 5.57, "spin_orbit_coupling_included": true, "bare_ionisation_energy_eV": 7.47, "bare_electron_affinity_eV": 0.52}, "film": {"formula": "Cr3C2", "space_group": "Pnma", "lattice_lengths_A": [5.432, 2.79, 11.383], "face": "(001)", "cells_in_the_ending": 1, "outer_planes_before_relaxing": "Cr, CrC at 0.4 Å, CrC at 1.8 Å, Cr at 2.2 Å", "on_the_relaxed_bare_face": "each element's outermost atom lies at a depth of 0.0 Å for Cr and 0.4 Å for C", "note": "The lattice lengths are the unstrained crystal's, and the bare levels the strained film's.", "bare_work_function_eV": 4.74}, "fit": "3 cells of Cr₃C₂(001) on 1 of La₂Si₂O₇(001), with [100] along [100], in 47.4 Å² and 126 atoms; the film is strained by +4.5% and −0.1% in the plane and −1.6% along its normal", "values": {"electron_barrier_eV": 2.85, "hole_barrier_eV": 4.1, "work_of_separation_J_per_m2": 1.77, "shortest_distance_across_A": 1.91, "interface_dipole_eV": 1.37}, "standard_errors": {}, "definitions": {"electron_barrier_eV": "The substrate's conduction edge less the Fermi level.", "hole_barrier_eV": "The Fermi level less the substrate's valence edge.", "work_of_separation_J_per_m2": "The energy to part the interface into two relaxed slabs, with the film still strained.", "shortest_distance_across_A": "The shortest distance between an atom of the substrate and one of the film.", "interface_dipole_eV": "How far joining raises the film's levels against the substrate's, from where a common vacuum level puts them."}, "search": ["the learned potential PET-MAD, with D3's dispersion, relaxed 128 placings of 4 pairs of endings, and has a work of separation of 1.59 J/m² for this one", "La₂Si₂O₇ ends, before relaxing and in one cell of its face, in LaO₂, SiO at 0.9 Å, LaO₂ at 2.1 Å, O₂ at 2.4 Å", "Cr₃C₂ ends, before relaxing and in one cell of its face, in Cr, CrC at 0.4 Å, CrC at 1.8 Å, Cr at 2.2 Å"], "other_endings": ["in the same DFT with La₂Si₂O₇ ending in LaO, O at 0.4 Å, SiO at 1.2 Å, LaO₂ at 2.4 Å, which ranks 0.54 J/m² behind: electron barrier 3.43 eV, hole barrier 3.52 eV, dipole +1.76 eV and work of separation 1.34 J/m², with a bare ionisation energy of 6.51 eV for La₂Si₂O₇ and Cr–O nearest across (its joined cell's furthest atom, of La, moved 0.55 Å)", "in the same DFT with Cr₃C₂ ending in CrC, CrC at 0.9 Å, Cr at 2.3 Å, CrC at 2.7 Å, which ranks 0.61 J/m² behind: electron barrier 3.36 eV, hole barrier 3.59 eV, dipole +0.34 eV and work of separation 1.13 J/m², with a bare work function of 4.23 eV for Cr₃C₂ and Cr–O nearest across (its joined cell's furthest atom, of O, moved 1.31 Å; less sure, for a rearranged joined cell)"], "bonding": "shortest distance across 1.91 Å (Cr–O, the film's atom first); contacts within 1.17 times their covalent radii and 0.7 Å of both atoms' shortest: Cr–O 6.3 per nm² at 1.91–2.05 Å, C–La 2.1 per nm² at 2.84 Å, Cr–La 6.3 per nm² at 2.89–4.04 Å", "structure": {"cell_A": [[5.424, 0.0, 0.0], [0.0, 8.746, 0.0], [0.0, 0.0, 44.8]], "symbols": "O O La Si O O La O O O Si Si O O O La O O Si La O O O O La Si O O La O O O Si Si O O O La O O Si La O O O O La Si O O La O O O Si Si O O O La O O Si La O O C Cr Cr C Cr Cr C C Cr Cr C Cr Cr C Cr Cr C C Cr Cr C Cr Cr C Cr Cr C C Cr Cr C Cr Cr C Cr Cr C C Cr Cr C Cr Cr C Cr Cr C C Cr Cr C Cr Cr C Cr Cr C C Cr Cr", "substrate_atoms": 66, "positions_from_the_learned_potential_A": [[0.54, 3.92, 7.61], [3.5, 3.25, 6.98], [1.68, 2.15, 7.52], [4.41, 4.22, 7.93], [4.05, 5.78, 7.96], [1.25, 6.98, 9.13], [4.32, 7.54, 9.22], [0.1, 1.23, 9.2], [4.15, 3.62, 9.47], [2.94, 1.24, 9.43], [4.28, 2.06, 9.9], [1.47, 6.64, 10.68], [2.85, 7.35, 11.18], [1.41, 5.08, 11.15], [0.22, 7.45, 11.4], [1.46, 0.93, 11.44], [4.53, 1.91, 11.48], [1.96, 2.87, 12.57], [1.58, 4.43, 12.64], [4.2, 7.08, 13.32], [2.81, 5.11, 13.45], [0.22, 4.67, 13.52], [2.73, 0.29, 13.61], [0.14, 0.74, 13.68], [4.17, 2.7, 13.81], [1.37, 0.06, 14.49], [0.98, 7.25, 14.56], [3.78, 6.43, 15.62], [1.49, 5.32, 15.68], [2.77, 3.1, 15.81], [1.54, 0.69, 15.99], [0.18, 3.02, 16.07], [1.55, 2.23, 16.49], [4.07, 6.52, 17.21], [0.01, 5.73, 17.63], [4.07, 8.06, 17.71], [2.84, 5.65, 17.89], [4.12, 3.43, 18.02], [1.83, 2.32, 18.08], [4.63, 1.5, 19.14], [4.24, 8.68, 19.21], [1.44, 6.04, 19.89], [0.05, 8.01, 20.02], [2.88, 8.45, 20.09], [5.39, 4.08, 20.18], [2.8, 3.64, 20.25], [1.41, 1.67, 20.38], [4.04, 4.29, 21.08], [3.65, 5.85, 21.16], [1.02, 6.7, 22.16], [4.19, 7.83, 22.21], [0.02, 1.28, 22.36], [4.19, 3.64, 22.56], [2.84, 1.33, 22.78], [4.24, 2.11, 23.12], [1.32, 6.6, 23.73], [2.75, 7.26, 24.12], [1.07, 5.04, 24.21], [0.2, 7.62, 24.42], [1.34, 1.15, 24.77], [4.61, 1.95, 24.68], [1.78, 3.11, 26.04], [1.13, 4.56, 25.79], [4.09, 6.82, 26.09], [2.04, 5.77, 26.39], [5.05, 4.68, 26.4], [4.9, 0.03, 37.82], [3.55, 7.32, 37.66], [0.71, 7.32, 37.3], [2.23, 0.03, 37.11], [4.56, 0.03, 35.76], [2.51, 7.32, 35.55], [0.5, 7.32, 35.3], [3.07, 0.03, 34.22], [1.04, 0.03, 33.98], [4.39, 7.32, 33.61], [1.17, 7.31, 32.47], [2.75, 0.07, 32.22], [0.01, 0.04, 31.72], [3.87, 7.32, 31.46], [1.76, 7.35, 30.37], [3.78, 0.07, 29.88], [0.39, 0.09, 29.76], [3.18, 7.35, 28.63], [5.28, 7.37, 28.62], [1.81, 0.03, 28.24], [4.9, 2.94, 37.82], [3.55, 1.49, 37.66], [0.71, 1.49, 37.3], [2.23, 2.95, 37.11], [4.56, 2.95, 35.76], [2.51, 1.49, 35.55], [0.5, 1.49, 35.3], [3.07, 2.95, 34.22], [1.04, 2.95, 33.98], [4.39, 1.49, 33.61], [1.18, 1.5, 32.46], [2.75, 2.97, 32.2], [0.04, 2.95, 31.66], [3.89, 1.5, 31.44], [1.71, 1.5, 30.28], [3.77, 2.94, 29.82], [0.36, 2.93, 29.54], [3.12, 1.47, 28.63], [5.23, 1.4, 28.41], [1.86, 2.86, 28.05], [4.9, 5.86, 37.82], [3.55, 4.4, 37.66], [0.71, 4.4, 37.3], [2.23, 5.86, 37.11], [4.56, 5.86, 35.76], [2.51, 4.4, 35.55], [0.5, 4.4, 35.3], [3.07, 5.86, 34.22], [1.04, 5.86, 33.98], [4.39, 4.41, 33.61], [1.18, 4.4, 32.46], [2.75, 5.82, 32.2], [0.02, 5.85, 31.69], [3.91, 4.39, 31.43], [1.66, 4.35, 30.22], [3.78, 5.82, 29.84], [0.38, 5.81, 29.7], [3.05, 4.37, 28.68], [5.14, 4.42, 28.37], [1.81, 5.93, 28.28]], "relaxed_positions_A": [[0.54, 3.92, 7.61], [3.5, 3.25, 6.98], [1.68, 2.15, 7.52], [4.41, 4.22, 7.93], [4.05, 5.78, 7.96], [1.25, 6.98, 9.13], [4.32, 7.54, 9.22], [0.1, 1.23, 9.2], [4.15, 3.62, 9.47], [2.94, 1.24, 9.43], [4.28, 2.06, 9.9], [1.47, 6.64, 10.68], [2.85, 7.35, 11.18], [1.41, 5.08, 11.15], [0.22, 7.45, 11.4], [1.46, 0.93, 11.44], [4.53, 1.91, 11.48], [1.96, 2.87, 12.57], [1.58, 4.43, 12.64], [4.2, 7.08, 13.32], [2.81, 5.11, 13.45], [0.22, 4.67, 13.52], [2.73, 0.29, 13.61], [0.14, 0.74, 13.68], [4.17, 2.7, 13.81], [1.37, 0.06, 14.49], [0.98, 7.25, 14.56], [3.78, 6.43, 15.62], [1.49, 5.32, 15.68], [2.77, 3.1, 15.81], [1.54, 0.69, 15.99], [0.18, 3.02, 16.07], [1.55, 2.23, 16.49], [4.07, 6.52, 17.21], [0.01, 5.73, 17.63], [4.07, 8.06, 17.71], [2.84, 5.65, 17.89], [4.12, 3.43, 18.02], [1.83, 2.32, 18.08], [4.63, 1.5, 19.14], [4.24, 8.68, 19.21], [1.44, 6.04, 19.89], [0.05, 8.01, 20.02], [2.88, 8.45, 20.09], [5.39, 4.08, 20.18], [2.8, 3.64, 20.25], [1.41, 1.67, 20.38], [4.04, 4.29, 21.08], [3.65, 5.86, 21.16], [1.0, 6.65, 22.15], [4.19, 7.83, 22.21], [0.01, 1.28, 22.34], [4.19, 3.65, 22.58], [2.84, 1.34, 22.8], [4.25, 2.12, 23.12], [1.3, 6.57, 23.73], [2.73, 7.25, 24.1], [1.09, 5.01, 24.23], [0.18, 7.58, 24.39], [1.35, 1.12, 24.77], [4.64, 1.95, 24.68], [1.76, 3.09, 26.11], [1.11, 4.54, 25.81], [4.08, 6.78, 26.07], [2.0, 5.77, 26.41], [5.02, 4.64, 26.42], [4.91, 0.07, 37.85], [3.56, 7.36, 37.69], [0.71, 7.36, 37.33], [2.24, 0.07, 37.14], [4.57, 0.07, 35.79], [2.52, 7.36, 35.59], [0.51, 7.36, 35.34], [3.08, 0.07, 34.26], [1.05, 0.07, 34.01], [4.4, 7.36, 33.64], [1.17, 7.36, 32.51], [2.75, 0.1, 32.25], [0.04, 0.08, 31.74], [3.86, 7.36, 31.48], [1.76, 7.36, 30.39], [3.79, 0.1, 29.96], [0.4, 0.13, 29.75], [3.17, 7.38, 28.69], [5.26, 7.41, 28.63], [1.85, 0.05, 28.29], [4.91, 2.99, 37.85], [3.56, 1.53, 37.69], [0.71, 1.53, 37.33], [2.24, 2.99, 37.14], [4.57, 2.99, 35.79], [2.52, 1.53, 35.59], [0.51, 1.53, 35.34], [3.08, 2.99, 34.26], [1.05, 2.99, 34.01], [4.4, 1.53, 33.64], [1.18, 1.54, 32.5], [2.76, 3.0, 32.24], [0.05, 2.99, 31.7], [3.9, 1.55, 31.47], [1.69, 1.57, 30.31], [3.78, 2.98, 29.9], [0.35, 2.99, 29.57], [3.11, 1.51, 28.69], [5.18, 1.46, 28.47], [1.87, 2.93, 28.15], [4.91, 5.9, 37.85], [3.56, 4.44, 37.69], [0.71, 4.44, 37.33], [2.24, 5.9, 37.14], [4.57, 5.9, 35.79], [2.52, 4.44, 35.59], [0.51, 4.44, 35.34], [3.08, 5.9, 34.26], [1.05, 5.9, 34.01], [4.4, 4.45, 33.64], [1.19, 4.44, 32.5], [2.75, 5.87, 32.24], [0.03, 5.89, 31.73], [3.91, 4.44, 31.46], [1.64, 4.42, 30.26], [3.79, 5.87, 29.91], [0.38, 5.88, 29.71], [3.05, 4.43, 28.74], [5.12, 4.49, 28.41], [1.82, 5.94, 28.3]], "largest_force_eV_per_A": 0.049}, "run_times": ["structure search with the learned potential PET-MAD and D3 (126 atoms): 560 s on 16 vCPUs (Intel Xeon).", "r²SCAN+rVV10 potentials and edges of a bulk crystal in our DFT code (44 atoms): 11 s on 16 vCPUs (AMD EPYC).", "HSE06 band edges of a bulk crystal in our DFT code (44 atoms): 19 s on 60 vCPUs (AMD EPYC).", "r²SCAN+rVV10 relaxation of a slab in our DFT code, 7 runs (60 to 126 atoms): 57 to 752 s each on 16 vCPUs (AMD EPYC, Intel Xeon).", "r²SCAN+rVV10 single point of a slab in our DFT code, 7 runs (60 to 126 atoms): 39 to 193 s each on 16 vCPUs (AMD EPYC)."]}